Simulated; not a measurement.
{"formula": "La5AgSn3", "space_group": "P6_3/mcm", "property": "orbital make-up of the electronic states", "method": {"name": "r²SCAN, with Löwdin's projections of the states", "program": "our DFT code", "known_error": "In our tests on 61 crystals, our DFT code and VASP agreed within 0.05 eV on a centre and 1 point on a share nine times in ten, but another choice of orbitals often changes a share by 10 to 60% of itself, and typically moves a centre by 0.1 eV, or by 0.3 for an early metal's d and 0.7 for a metal's p."}, "notes": ["Our DFT code projects the states on free atoms' orbitals, made orthogonal by Löwdin's method, and our own script averages over energy, so counts and shares are approximate.", "A shell's centre is the mean energy of the middle 80% of its filled states, over all its element's atoms, and its marks are the means around their 10% and 90% points. Its count includes its share of the bonds, so a formally empty shell has one too.", "Energies are from the Fermi level, and states are counted down to −12 eV, or −17 for La 5d, Sn 5s and Sn 5p. A shell may have gaps between its marks, so its centre is a mean and needn't be a level. Weight in a distant band can pull a mark far out, and the centre too.", "Densities of states are of both spins, and are converged to about 5%, except beside narrow peaks and in dips. Those at the Fermi level are averaged over about 0.1 eV, so beside a steep edge they take in its tail.", "The rest of the states lies in shells that aren't named, such as most elements' outer s, or in no orbital, as between the atoms. Most metals' empty p shells aren't projected on, so their neighbours' counts and shares take in part of that weight.", "The d shell of La is wide enough to take in part of the neighbours' states, so its weight in the filled states and at the Fermi level can be too high.", "The f shell of La is empty in the free atom, so its count is mixed in from other states, and its weight in the filled states and at the Fermi level depends much on the projection.", "These states are calculated without spin–orbit coupling, which would split Sn 5p.", "The remaining notes are on the crystal's structure and ground state.", "r²SCAN can give a metal moments that are too large, or that the real one lacks, and can choose the wrong order."], "structure": {"cell": {"a": 9.776, "c": 6.929}, "sites": [["La", "4d", "1/3", "2/3", 0], ["La", "6g", 0.2758, 0, 0.25], ["Ag", "2b", 0, 0, 0], ["Sn", "6g", 0.623, 0, 0.25]], "relaxed_in": "r²SCAN", "starting_structure": "a guess, made by putting other elements into another crystal's structure, and relaxing or resizing it with learned potentials"}, "values": {"filled_shells": {"La 5d": {"electrons_per_atom": 2.1, "centre_eV": -1.54, "lower_mark_eV": -5.3, "upper_mark_eV": -0.3}, "La 4f": {"electrons_per_atom": 0.1, "centre_eV": -1.11, "lower_mark_eV": -3.9, "upper_mark_eV": -0.2}, "Ag 4d": {"electrons_per_atom": 9.8, "centre_eV": -5.07, "lower_mark_eV": -5.3, "upper_mark_eV": -4.8}, "Sn 5s": {"electrons_per_atom": 1.4, "centre_eV": -6.81, "lower_mark_eV": -7.2, "upper_mark_eV": -5.8}, "Sn 5p": {"electrons_per_atom": 3.0, "centre_eV": -1.43, "lower_mark_eV": -2.6, "upper_mark_eV": -0.6}}, "states_at_the_fermi_level_per_eV_per_atom": 0.51, "mean_states_per_eV_per_atom_in_ranges_from_the_fermi_level": {"−1.5 to 0 eV": 0.93, "−0.3 to 0 eV": 0.54, "0 to 0.3 eV": 0.57, "0 to 1.5 eV": 0.95}, "shares_at_the_fermi_level_percent": {"La 5d": 80, "Sn 5p": 8, "La 4f": 6, "Sn 5s": 1, "the rest": 5}, "states_at_the_fermi_level_per_eV_per_atom_of_its_element": {"La 5d": 0.73, "La 4f": 0.058, "Ag 4d": 0.015, "Sn 5s": 0.008, "Sn 5p": 0.12}}, "ground_state": {"method": "r²SCAN", "program": "our DFT code", "energy_above_hull_meV_per_atom": 17, "magnetic_order": "ferromagnetic"}, "notes_on_the_results": {"notes": ["Within 1.5 eV of the Fermi level the density of states, per eV and atom and averaged over about 0.1 eV, is highest (1.51) at the upper end of that range. Within 1.5 eV of the Fermi level it is lowest (0.50) at −0.05 eV."]}, "run_times": {"this_property": ["Our DFT code, r²SCAN single point with density of states (18 atoms, 5×5×5 k-mesh, 640-point k-mesh for the density of states, spin-polarised): 88 s on 16 vCPUs (AMD EPYC)."]}}